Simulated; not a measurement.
{"formula": "ScRhGa2", "space_group": "Cmcm", "property": "orbital make-up of the electronic states", "method": {"name": "r²SCAN, with Löwdin's projections of the states", "program": "our DFT code", "known_error": "In our tests on 61 crystals, our DFT code and VASP agreed within 0.05 eV on a centre and 1 point on a share nine times in ten, but another choice of orbitals often changes a share by 10 to 60% of itself, and typically moves a centre by 0.1 eV, or by 0.3 for an early metal's d and 0.7 for a metal's p."}, "notes": ["Our DFT code projects the states on free atoms' orbitals, made orthogonal by Löwdin's method, and our own script averages over energy, so counts and shares are approximate.", "A shell's centre is the mean energy of the middle 80% of its filled states, over all its element's atoms, and its marks are the means around their 10% and 90% points. Its count includes its share of the bonds, so a formally empty shell has one too.", "Energies are from the Fermi level, and states are counted down to −12 eV, or −17 for Sc 3d, Ga 4s and Ga 4p. A shell may have gaps between its marks, so its centre is a mean and needn't be a level. Weight in a distant band can pull a mark far out, and the centre too.", "Densities of states are of both spins, and are converged to about 5%, except beside narrow peaks and in dips. Those at the Fermi level are averaged over about 0.1 eV, so beside a steep edge they take in its tail.", "The rest of the states lies in shells that aren't named, such as most elements' outer s, or in no orbital, as between the atoms. Most metals' empty p shells aren't projected on, so their neighbours' counts and shares take in part of that weight.", "The d shell of Sc is wide enough to take in part of the neighbours' states, so its weight in the filled states and at the Fermi level can be too high."], "structure": {"cell": {"a": 4.211, "b": 9.624, "c": 6.518}, "sites": [["Sc", "4c", 0, 0.0808, 0.25], ["Rh", "4c", 0, 0.7981, 0.25], ["Ga", "8f", 0, 0.3674, 0.051]], "relaxed_in": "r²SCAN", "starting_structure": "a guess, made by putting other elements into a structure that a learned potential had relaxed, and scaling its cell"}, "values": {"filled_shells": {"Sc 3d": {"electrons_per_atom": 1.7, "centre_eV": -2.05, "lower_mark_eV": -5.9, "upper_mark_eV": -0.2}, "Rh 4d": {"electrons_per_atom": 8.4, "centre_eV": -2.67, "lower_mark_eV": -4.5, "upper_mark_eV": -1.1}, "Ga 4s": {"electrons_per_atom": 1.1, "centre_eV": -6.91, "lower_mark_eV": -9.2, "upper_mark_eV": -2.5}, "Ga 4p": {"electrons_per_atom": 2.3, "centre_eV": -3.18, "lower_mark_eV": -7.3, "upper_mark_eV": -0.5}}, "states_at_the_fermi_level_per_eV_per_atom": 0.57, "mean_states_per_eV_per_atom_in_ranges_from_the_fermi_level": {"−1.5 to 0 eV": 0.6, "−0.3 to 0 eV": 0.61, "0 to 0.3 eV": 0.55, "0 to 1.5 eV": 0.37}, "shares_at_the_fermi_level_percent": {"Sc 3d": 37, "Ga 4p": 33, "Rh 4d": 21, "Ga 4s": 3, "the rest": 5}, "states_at_the_fermi_level_per_eV_per_atom_of_its_element": {"Sc 3d": 0.85, "Rh 4d": 0.49, "Ga 4s": 0.037, "Ga 4p": 0.38}}, "ground_state": {"method": "r²SCAN", "program": "our DFT code", "energy_above_hull_meV_per_atom": 25, "magnetic_order": "none"}, "notes_on_the_results": {"notes": ["Within 1.5 eV of the Fermi level the density of states, per eV and atom and averaged over about 0.1 eV, is highest (0.80) at the upper end of that range. Within 1.5 eV of the Fermi level it is lowest (0.17) at +1.05 eV."]}, "run_times": {"this_property": ["Our DFT code, r²SCAN single point with density of states (8 atoms, 486 k-points, 2,890-point k-mesh for the density of states): 38 s on 16 vCPUs (Intel Xeon)."]}}